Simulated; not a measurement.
{"property": "nucleation of a metal on a surface: a small cluster, flat against heaped", "metal": "Cu", "atoms": 4, "substrate": "β-Si₃N₄(0001) with 6.0 Si–H and 6.0 NH per nm²", "series": ["Cu clusters on β-Si₃N₄(0001) with 6.0 Si–H and 6.0 NH per nm², by the number of atoms", "Clusters of 4 atoms on β-Si₃N₄(0001) with 6.0 Si–H and 6.0 NH per nm², by the metal", "Clusters of 4 Cu atoms, by the substrate"], "slab": "The slab was cut from the bulk crystal, with five atomic planes. Its lowest layers are held at the bulk's places, and their cut bonds are capped with H. Its top was annealed with the learned potential PET-MAD-S 1.6, and r²SCAN+rVV10 then chose among several forms. Its cell has 141 atoms. The crystal's own narrow channels run straight through the slab, to its held back.", "method": "Plane-wave PAW DFT, with a dipole correction, a 2×2 k-mesh and 0.03 eV of Gaussian smearing, from which the energies are extrapolated to none. r²SCAN+rVV10 (cutoff 510 eV) chose the structures. PBEsol (510 eV) and rev-vdW-DF2 (510 eV) relaxed those again wherever they give a value, with no wider search. All are on r²SCAN+rVV10's lattice. HSE06+D3(BJ) (510 eV) gives single points on r²SCAN+rVV10's structures. In the DFT code each final energy had a search for lower electronic states with collinear spins, which doesn't try every magnetic order. There is no spin–orbit, zero-point or thermal term, and no vibrations were calculated. The free atom is in each method's lowest state, which needn't be the real atom's.", "search": "The learned potentials PET-MAD-S v1.6.0 and PET-OMat-S v1.0.0 (with D3) and a third one relaxed 450 random, grown and altered starts, and any that split or came within 4.3 Å of its periodic image was dropped. r²SCAN+rVV10 at 450 eV on a 1×1 k-mesh shifted off Γ began to relax 17 of their low structures, and went on with 8, of which 4 had the full settings. A potential also chose some of the relaxations' steps, but every structure here ends on DFT's own forces (at most 0.06 eV/Å, or 0.08 in the other relaxed methods).", "definitions": "A cluster is heaped if an atom sits on top of others, or stands over 1.2 Å above one and clearly further from the slab, so an upright one counts. Any other is called flat, and can be tilted, puckered or even three-dimensional. Either may be a saddle. One under which a bond of the slab has parted counts apart, as reacted. Reactions, alloying and defects weren't searched for. But for their difference, the energies are of the lower of flat and heaped, and a positive binding is a gain.", "known_errors": "This method missed our own marks against measurements. In r²SCAN+rVV10, dimers' binding on metals had a median error of 47% (0.09 eV; always guessing the measured median gives 34%), too strong in 6 of 14, with the right sign in 10 of 11 changes over 0.1 eV. Lone atoms' binding, nearly all on metals, had a median error of 26% (0.53 eV; always guessing the measured median gives 15%), too strong in 21 of 26, with the right sign in 48 of 62 changes over 0.1 eV. Whether the flat cluster of six is the lower gave the observed wetting in 50 of 59 pairs, and wrongly said 'wets' in 9 and 'does not wet' in 0, while guessing that metals alone are wetted gets 50. No nitride, silica or passivated face was among these. A search of twice the effort from another seed, on 25 random pairs of this sort, ended over 0.1 eV lower for 8 of 129 structures and as much higher for 1 (by at most 1.2 eV, or 11% of that one's binding against free atoms). It found 6 forms that the first hadn't, and missed 3. With a denser mesh (and a metal one layer thicker) or a wider sheet, the binding per atom of 12 clusters of four against free atoms moved by at most 0.09 eV (2%). Heaped less flat moved by at most 0.11 eV (10% of its mean size), but for one case whose new search missed the lowest heap, by 2.0 eV.", "doubts": ["Some of these results are doubtful; see the notes after them."], "note": "Its flat form's atoms differ in height by 1.2 Å, so that form isn't a level layer.", "energies_eV": {"heaped less flat, for the whole cluster (positive if flat is lower)": {"r²SCAN+rVV10": -0.06, "PBEsol": -0.2, "rev-vdW-DF2": 0.02, "HSE06+D3(BJ)": -0.02}, "binding per atom, against lone adatoms": {"r²SCAN+rVV10": 1.27, "PBEsol": 1.31, "rev-vdW-DF2": 1.3, "HSE06+D3(BJ)": 1.21}, "binding of the last atom, against a lone adatom": {"r²SCAN+rVV10": 1.94, "PBEsol": 2.07, "rev-vdW-DF2": 1.87}, "energy per atom over the bulk metal": {"r²SCAN+rVV10": 1.97, "PBEsol": 1.83, "rev-vdW-DF2": 1.7}, "binding per atom, against free atoms": {"r²SCAN+rVV10": 2.16, "PBEsol": 2.25, "rev-vdW-DF2": 1.9, "HSE06+D3(BJ)": 1.81}, "binding against two clusters, of 2 and 2 atoms": {"r²SCAN+rVV10": 0.95, "PBEsol": 0.9, "rev-vdW-DF2": 0.63, "HSE06+D3(BJ)": 0.51}}, "agreement_on_the_sign": {"heaped less flat, for the whole cluster (positive if flat is lower)": "too close to tell, as a value is within 0.05 eV of zero", "binding per atom, against lone adatoms": "all 4 methods agree"}, "reacted_over_the_lowest_intact_in_r²SCAN+rVV10_eV": -0.41, "structures_in_r²SCAN+rVV10": {"surface_cell_ang": [[13.16, 0.0], [-6.58, 11.4]], "flat": {"shape": "planar", "raised_atoms": 0, "distances_between_neighbours_ang": [2.27, 2.35, 2.36, 2.36, 2.39], "each_atom's_nearest_in_the_slab_ang": ["H 1.87, H 2.14", "H 1.70", "H 1.77", "H 2.54, H 2.90"], "heights_over_the_clean_slab's_highest_atom_but_H_ang": [1.91, 2.1, 2.26, 3.07], "largest_move_of_a_slab_atom_but_H_ang": 0.05, "bader_charge_e": 0.04, "atoms'_Hirshfeld_moments_muB": [0.0, 0.0, 0.0, 0.0], "moment_of_the_cell_muB": 0.0, "highest_filled_and_lowest_empty_level_on_the_mesh_from_the_vacuum_eV": [-4.28, -2.75], "binding_within_the_cluster_lifted_off_and_frozen_eV": 6.72, "binding_of_that_frozen_cluster_to_the_slab_eV": 1.88, "distance_to_its_periodic_image_ang": 9.9, "atoms_from_its_middle_ang": ["Cu -1.69 1.09 -0.42", "Cu 0.68 0.91 -0.24", "Cu -0.59 -0.97 -0.08", "Cu 1.60 -1.03 0.74"], "nearest_slab_atoms_ang": ["H 1.61 1.91 -1.26", "H -0.82 -2.28 -1.25", "H -3.15 1.89 -1.29", "H -2.45 -0.42 -1.73", "H 0.83 -0.78 -1.67", "H -0.56 2.44 -1.69", "H 3.43 -1.93 -1.33", "N -3.06 -0.58 -2.55", "Si 2.54 1.82 -2.49", "N 1.28 -0.97 -2.58", "N -0.56 3.00 -2.55", "Si -3.61 2.70 -2.49", "Si -1.30 -3.06 -2.49"]}, "heaped": {"shape": "planar", "raised_atoms": 2, "distances_between_neighbours_ang": [2.26, 2.31, 2.33, 2.38, 2.47], "each_atom's_nearest_in_the_slab_ang": ["H 2.64", "H 1.58, Si 2.65, N 2.75", "H 2.67, H 2.71, H 2.72", "H 1.83, N 2.10"], "heights_over_the_clean_slab's_highest_atom_but_H_ang": [3.25, 1.77, 2.68, 1.22], "largest_move_of_a_slab_atom_but_H_ang": 0.06, "bader_charge_e": -0.02, "atoms'_Hirshfeld_moments_muB": [0.0, 0.0, 0.0, 0.0], "moment_of_the_cell_muB": 0.0, "highest_filled_and_lowest_empty_level_on_the_mesh_from_the_vacuum_eV": [-4.01, -2.36], "binding_within_the_cluster_lifted_off_and_frozen_eV": 6.74, "binding_of_that_frozen_cluster_to_the_slab_eV": 1.92, "distance_to_its_periodic_image_ang": 10.0, "atoms_from_its_middle_ang": ["Cu 1.33 -1.22 1.02", "Cu 0.92 0.52 -0.46", "Cu -0.87 -0.50 0.45", "Cu -1.38 1.21 -1.01"], "nearest_slab_atoms_ang": ["H 1.70 1.74 -1.10", "H -3.18 1.48 -1.19", "N -0.61 2.60 -2.39", "H 0.72 -1.43 -1.54", "H -2.57 -0.73 -1.59", "H 0.24 2.71 -1.83", "Si 2.52 1.42 -2.38", "H -0.87 -2.67 -1.20", "N 1.20 -1.36 -2.44", "Si -3.67 2.28 -2.38", "N -0.85 0.09 -3.75", "Si -0.17 1.67 -3.82", "N -3.11 -0.96 -2.44", "N 3.55 0.07 -2.25", "H 3.35 -2.33 -1.22", "Si -1.37 4.18 -2.40", "Si -2.57 -0.12 -3.82", "N -3.05 3.88 -2.26", "N -3.22 1.49 -3.85"]}, "reacted": {"shape": "planar", "distances_between_neighbours_ang": [2.29, 2.32, 2.36, 2.36, 2.37], "each_atom's_nearest_in_the_slab_ang": ["H 1.72, N 2.11", "H 1.70, Si 2.62, N 2.85", "H 1.50, Si 2.24", "H 2.58"], "heights_over_the_clean_slab's_highest_atom_but_H_ang": [1.08, 2.0, 1.71, 3.14], "slab_bonds_parted": {"H–Si": 1}, "largest_move_of_a_slab_atom_but_H_ang": 0.15, "bader_charge_e": 0.02, "atoms'_Hirshfeld_moments_muB": [0.0, 0.0, 0.0, 0.0], "moment_of_the_cell_muB": 0.0, "highest_filled_and_lowest_empty_level_on_the_mesh_from_the_vacuum_eV": [-4.26, -1.99], "distance_to_its_periodic_image_ang": 10.5, "atoms_from_its_middle_ang": ["Cu -0.04 -1.83 -0.90", "Cu 1.17 -0.02 0.01", "Cu -1.09 0.18 -0.27", "Cu -0.03 1.67 1.16"], "nearest_slab_atoms_ang": ["H -2.31 0.82 -0.88", "H 2.52 0.41 -0.93", "H 0.67 -3.39 -0.91", "N -1.61 -2.41 -2.18", "Si -2.18 -0.72 -2.01", "H -0.11 1.97 -1.40", "H -2.07 -3.05 -1.54", "Si 1.58 -3.44 -2.15", "Si 1.99 1.24 -2.13", "N 0.30 1.51 -2.22", "N 2.58 -2.06 -2.20", "H 3.06 -1.82 -1.34", "N 0.64 -3.39 -3.60", "Si -1.08 -3.24 -3.60", "H -3.58 2.03 -1.35", "N -1.71 0.00 -3.55", "H 0.64 4.17 -0.96"]}}, "states_in_HSE06+D3(BJ)": {"flat": {"moment_of_the_cell_muB": 0.0, "highest_filled_and_lowest_empty_level_on_the_mesh_from_the_vacuum_eV": [-4.33, -2.33]}, "heaped": {"moment_of_the_cell_muB": 0.0, "highest_filled_and_lowest_empty_level_on_the_mesh_from_the_vacuum_eV": [-3.99, -1.97]}, "clean slab": {"band_edges_from_the_vacuum_on_a_3x3_mesh_through_Gamma_eV": [-5.73, -0.74]}, "D3's_part_of_heaped_less_flat_which_can_jump_with_coordination_eV": -0.05}, "lone_adatom": {"binding_against_the_free_atom_eV": {"r²SCAN+rVV10": 0.89, "PBEsol": 0.94, "rev-vdW-DF2": 0.59, "HSE06+D3(BJ)": 0.6}, "in_r²SCAN+rVV10": {"each_atom's_nearest_in_the_slab_ang": ["H 1.79, N 2.07"], "heights_over_the_clean_slab's_highest_atom_but_H_ang": [1.22], "largest_move_of_a_slab_atom_but_H_ang": 0.09, "bader_charge_e": 0.0, "atoms'_Hirshfeld_moments_muB": [0.6], "moment_of_the_cell_muB": 1.0, "highest_filled_and_lowest_empty_level_on_the_mesh_from_the_vacuum_eV": [-3.37, -1.89]}}, "free_atom's_unpaired_electrons": {"r²SCAN+rVV10": 1.0, "PBEsol": 1.0, "rev-vdW-DF2": 1.0, "HSE06+D3(BJ)": 1.0}, "bulk_metal_cohesive_energy_eV": {"r²SCAN+rVV10": 4.14, "PBEsol": 4.08, "rev-vdW-DF2": 3.6}, "clean_slab_in_r²SCAN+rVV10": {"band_edges_from_the_vacuum_on_a_3x3_mesh_through_Gamma_eV": [-5.17, -0.59]}, "other_runs": "Those of the lone adatom, the clean slab and the other references are in this pair's record of two atoms, and each smaller cluster's in its own.", "notes_on_the_results": {"doubts": ["With 3 and 4 Cu a reacted structure lies lower in r²SCAN+rVV10, so the intact ones that the energies use are only metastable."]}, "run_times": ["relaxations with a learned potential, and not DFT, 5 runs (145 atoms): 1 to 23 s each on one shared H100.", "search for a cluster's structures on the learned potential PET-MAD-S v1.6.0 (145 atoms): 965 s on 8 vCPUs (AMD EPYC).", "search for a cluster's structures on the learned potential PET-OMat-S v1.0.0 (145 atoms): 831 s on 8 vCPUs (AMD EPYC).", "r²SCAN+rVV10 points of a first look at a cluster, in the DFT code, 7 runs (145 atoms): 173 to 294 s each on 8 vCPUs (AMD EPYC 9755, Intel Xeon).", "r²SCAN+rVV10 points of a first look at a cluster (first steps chosen on PET-MAD-S v1.6.0, corrected to them), in the DFT code, 5 runs (145 atoms): 217 to 266 s each on 8 vCPUs (AMD EPYC 9755).", "r²SCAN+rVV10 points of a first look at a cluster (first steps chosen on PET-OMat-S v1.0.0, corrected to them), in the DFT code, 5 runs (145 atoms): 118 to 290 s each on 8 vCPUs (AMD EPYC, AMD EPYC 9755, Intel Xeon).", "r²SCAN+rVV10 points that relax a cluster, in the DFT code, 4 runs (145 atoms): 183 to 560 s each on 8 vCPUs (AMD EPYC 9755).", "r²SCAN+rVV10 points that relax a cluster (first steps chosen on PET-OMat-S v1.0.0, corrected to them), in the DFT code, 3 runs (145 atoms): 168 to 334 s each on 8 vCPUs (AMD EPYC 9755).", "r²SCAN+rVV10 points that relax a cluster (first steps chosen on PET-MAD-S v1.6.0, corrected to them), in the DFT code (145 atoms): 417 s on 8 vCPUs (AMD EPYC 9755).", "r²SCAN+rVV10 points that relax a cluster, with the search for lower states, in the DFT code, 2 runs (145 atoms): 476 to 596 s each on 16 vCPUs (Intel Xeon, Intel Xeon 6975P-C).", "r²SCAN+rVV10 points that relax a cluster, with the search for lower states (first steps chosen on PET-OMat-S v1.0.0, corrected to them), in the DFT code (145 atoms): 574 s on 16 vCPUs (Intel Xeon).", "r²SCAN+rVV10 points that relax a cluster, with the search for lower states (first steps chosen on PET-MAD-S v1.6.0, corrected to them), in the DFT code (145 atoms): 317 s on 16 vCPUs (AMD EPYC).", "PBEsol points that relax a cluster, with the search for lower states, in the DFT code (145 atoms): 428 s on 16 vCPUs (Intel Xeon).", "rev-vdW-DF2 points that relax a cluster, with the search for lower states, in the DFT code (145 atoms): 261 s on 16 vCPUs (Intel Xeon).", "HSE06+D3(BJ) single point of a cluster on its slab, with the search for lower states, in the DFT code, 2 runs (145 atoms): 2,137 to 2,577 s each on 32 vCPUs (AMD EPYC 9755).", "r²SCAN+rVV10 single points of a cluster lifted off its slab, with the search for lower states, in the DFT code, 2 runs (4 atoms): 82 to 104 s each on 8 vCPUs (AMD EPYC 9755).", "PBEsol points that relax a cluster, with the search for lower states (first steps chosen on PET-MAD-S v1.6.0, corrected to them), in the DFT code (145 atoms): 223 s on 16 vCPUs (Intel Xeon).", "rev-vdW-DF2 points that relax a cluster, with the search for lower states (first steps chosen on PET-MAD-S v1.6.0, corrected to them), in the DFT code (145 atoms): 536 s on 16 vCPUs (Intel Xeon)."]}